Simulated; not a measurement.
{"formula": "Hf2Zn2C", "space_group": "R-3m", "property": "Bader charges", "method": {"name": "r²SCAN, with Bader's analysis of the density", "program": "our DFT code", "known_error": "In our tests on over 100 crystals, our DFT code's and VASP's mean charges of an element differed by 0.01 e in the median, and by about 0.3 e at most, in perchlorates, where our DFT code's match a calculation with all the electrons."}, "notes": ["A Bader charge is not an oxidation state: in a salt it's usually smaller, and in an alloy it also counts how the atoms share the space.", "Our own script averages the atoms' charges, and gives any maximum of the density on a bond between two like atoms of a non-metal or metalloid to those atoms.", "Electrons between the atoms, as in an electride, count as an atom's unless the density has a maximum there.", "The values leave out spin–orbit coupling."], "structure": {"cell": {"a": 3.223, "c": 26.854}, "sites": [["Hf", "6c", 0, 0, 0.3805], ["Zn", "6c", 0, 0, 0.1317], ["C", "3a", 0, 0, 0]], "relaxed_in": "r²SCAN", "starting_structure": "a guess, made by putting other elements into a known structure and scaling its cell"}, "values": {"mean_charges_e": {"Hf": 1.54, "Zn": -0.44, "C": -2.21}, "mean_basin_volumes_Å3": {"Hf": 14.4, "Zn": 19.3, "C": 13.1}}, "ground_state": {"method": "r²SCAN", "program": "our DFT code", "energy_above_hull_meV_per_atom": 172, "magnetic_order": "none"}, "run_times": {"this_property": ["Our DFT code, r²SCAN single point with Bader charges (5 atoms, 1,250 k-points): 14 s on 4 vCPUs (AMD EPYC)."]}}